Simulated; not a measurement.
{"material": "I4₁/amd Sn(100) on F-43m ZnTe(110)", "family": "metals on semiconductors and insulators", "design": {"substrate": "ZnTe", "film": "Sn", "fit": 1}, "method": "One abrupt interface between two stoichiometric slabs in vacuum, at 0 K, with the film strained to the substrate. Indices are on the axes of each space group's standard setting. Each crystal was relaxed beforehand in r²SCAN+rVV10 in VASP. The learned potential PET-MAD ranked its faces and endings, and with D3 chose the arrangement, and but for magnetic metals and some other magnets set the film's thinning and inner displacements and each slab's far face, which DFT holds as they are. r²SCAN+rVV10 in our DFT code (PAW, 480 eV, dipole correction) relaxed up to 6 Å on each side of the interface, and the same atoms of each slab alone, for up to three pairs of endings. The values are those of the pair with the highest work of separation less the cost of its two cuts, which is the potential's less what the bare slabs gain in DFT. Band edges are those of the unstrained bulk crystals in HSE06, plus any spin–orbit shift from r²SCAN in VASP, lined up by the atoms' potentials in each slab's middle, and followed to the interface along any field there.", "check_against_measurements": {"summary": "The barriers were compared with published measurements on 249 pairs, whatever face was measured and with a pair's two barriers related by its measured gap, and were 0.45 eV off for electrons and 0.53 for holes (root mean square), with the largest misses on wide gaps. Their differences between two substrates under one metal beat predicting none, though for electrons only narrowly without the gaps of over 5 eV, but those between two metals on one substrate didn't: they were 0.44 eV off against 0.38, though 70% of those measured at 0.2 eV or more had the right sign. The works were compared with those of 62 pairs, mostly from liquid drops on ceramics or glass and then raised by 28% (the median by which the solid metals' calculated surface energies exceed their liquids' measured surface tensions), and were 0.76 J/m² too high on average, most of all on nitrides, SiC and diamond, and their differences were worse than predicting none (1.04 against 0.54 J/m²). The dipole is unchecked. Where two metals' barriers were calculated to differ by 0.65 eV or more, the measured difference was typically a third of that, so a ranking of metals is the calculation's, and may not hold in real contacts. The 25 electron barriers that were calculated at 0.6 eV or less, with 1.5 eV or more for holes, were 0.5 eV too low on average. About a fifth of the library was added after this comparison: most of its magnets, ordered alloys and semimetals, every crystal of over 24 atoms, and those with Pr, Nd or a noble gas. Eleven electron barriers with those metals, seven of them Cr's, were then 0.77 eV off, or 0.43 without Cr on BN, which was 2.2 eV too low. Three more were stopped unfinished.", "properties": {"electron barrier": {"bar": "missed, with an error in a change of substrate of 0.63 eV, against a bar of 0.40 and 1.31 for predicting no change", "least_change_taken_as_resolved": "0.65 eV"}, "hole barrier": {"bar": "missed, with an error in a change of substrate of 0.80 eV, against a bar of 0.40 and 1.71 for predicting no change", "least_change_taken_as_resolved": "0.8 eV"}}, "failed": {"a barrier's change between two metals on one substrate": "an error of 0.44 eV, against a bar of 0.40 and 0.38 for predicting no change", "work of separation": "an error in a change of 1.04 J/m², against a bar of 0.45 and 0.54 for predicting no change"}}, "known_limit": "Against measurements of liquid metals on crystals with a gap, this method's works of separation did worse than predicting no change. They are those of ideal, clean faces, and can be many times the measured ones, above all on diamond, SiC and nitrides. Our DFT code often warns that a k-mesh, which is shifted off Γ, lacks the crystal's symmetry. For 107 bulk crystals with that warning, the HSE06 gaps were within 0.1 eV of VASP's. Its effect on the slabs is untested.", "warnings": ["Nothing tests how far the two crystals would react in time, or whether this interface could be grown. Other faces, endings or oxygen contents can give very different values."], "caution": "Some of these results are doubtful; see the notes after them.", "substrate": {"formula": "ZnTe", "space_group": "F-43m", "lattice_lengths_A": [6.085, 6.085, 6.085], "face": "(110)", "cells_in_the_ending": 1, "outer_planes_before_relaxing": "ZnTe, ZnTe at 2.2 Å", "on_the_relaxed_bare_face": "each element's outermost atom lies at a depth of 0.0 Å for Te and 0.7 Å for Zn", "hse06_gap_eV": 2.03, "r2scan_rvv10_gap_without_spin_orbit_coupling_eV": 1.83, "spin_orbit_coupling_included": true, "bare_ionisation_energy_eV": 5.37, "bare_electron_affinity_eV": 3.34}, "film": {"formula": "Sn", "space_group": "I4_1/amd", "lattice_lengths_A": [5.836, 5.836, 3.185], "face": "(100)", "cells_in_the_ending": 1, "outer_planes_before_relaxing": "Sn₂, Sn₂ at 2.9 Å", "note": "The lattice lengths are the unstrained crystal's, and the bare levels the strained film's.", "bare_work_function_eV": 4.19}, "fit": "4 cells of Sn(100) on 3 of ZnTe(110), with [010] along [001], in 78.6 Å² and 86 atoms; the film is strained by +4.3% and +1.3% in the plane and −3.0% along its normal", "values": {"electron_barrier_eV": 1.33, "hole_barrier_eV": 0.7, "work_of_separation_J_per_m2": 0.35, "shortest_distance_across_A": 2.75, "interface_dipole_eV": -0.48}, "standard_errors": {}, "definitions": {"electron_barrier_eV": "The substrate's conduction edge less the Fermi level.", "hole_barrier_eV": "The Fermi level less the substrate's valence edge.", "work_of_separation_J_per_m2": "The energy to part the interface into two relaxed slabs, with the film still strained.", "shortest_distance_across_A": "The shortest distance between an atom of the substrate and one of the film.", "interface_dipole_eV": "How far joining raises the film's levels against the substrate's, from where a common vacuum level puts them."}, "search": ["the learned potential PET-MAD, with D3's dispersion, relaxed 32 placings, and has a work of separation of 0.41 J/m² for this one", "ZnTe ends, before relaxing and in one cell of its face, in ZnTe, ZnTe at 2.2 Å", "Sn ends, before relaxing and in one cell of its face, in Sn₂, Sn₂ at 2.9 Å"], "other_endings": [], "bonding": "shortest distance across 2.75 Å (Sn–Zn, the film's atom first); contacts within 1.17 times their covalent radii and 0.7 Å of both atoms' shortest: Sn–Zn 3.8 per nm² at 2.75–2.89 Å, Sn–Te 3.8 per nm² at 2.95–3.22 Å", "structure": {"cell_A": [[0.0, 6.085, 0.0], [-12.909, 0.0, 0.0], [0.0, 0.0, 43.2]], "symbols": "Zn Te Zn Te Zn Te Zn Te Zn Te Zn Te Zn Te Zn Te Zn Te Zn Te Zn Te Zn Te Zn Te Zn Te Zn Te Zn Te Zn Te Zn Te Zn Te Zn Te Zn Te Zn Te Zn Te Zn Te Zn Te Zn Te Zn Te Sn Sn Sn Sn Sn Sn Sn Sn Sn Sn Sn Sn Sn Sn Sn Sn Sn Sn Sn Sn Sn Sn Sn Sn Sn Sn Sn Sn Sn Sn Sn Sn", "substrate_atoms": 54, "positions_from_the_learned_potential_A": [[-8.61, 5.62, 8.13], [-6.46, 4.4, 7.41], [-6.46, 3.06, 9.67], [-8.61, 1.53, 9.77], [-8.61, 6.07, 11.92], [-6.45, 4.55, 11.87], [-6.45, 3.04, 14.04], [-8.61, 1.52, 14.04], [-8.61, 0.0, 16.19], [-6.45, 4.56, 16.19], [-6.45, 3.04, 18.34], [-8.61, 1.52, 18.34], [-8.6, 6.08, 20.48], [-6.45, 4.57, 20.48], [-6.47, 3.0, 22.57], [-8.6, 1.48, 22.66], [-8.6, 6.01, 24.81], [-6.46, 4.45, 24.74], [-4.31, 5.62, 8.13], [-2.15, 4.4, 7.41], [-2.15, 3.06, 9.67], [-4.31, 1.53, 9.77], [-4.3, 6.07, 11.92], [-2.15, 4.55, 11.87], [-2.15, 3.04, 14.04], [-4.3, 1.52, 14.04], [-4.3, 0.0, 16.19], [-2.15, 4.56, 16.19], [-2.15, 3.04, 18.34], [-4.3, 1.52, 18.34], [-4.3, 0.01, 20.5], [-2.15, 4.58, 20.49], [-2.15, 3.06, 22.63], [-4.3, 1.55, 22.65], [-4.42, 0.04, 24.8], [-2.15, 4.7, 24.7], [-0.01, 5.62, 8.13], [-10.76, 4.4, 7.41], [-10.76, 3.06, 9.67], [-0.0, 1.53, 9.77], [-12.91, 6.07, 11.92], [-10.76, 4.55, 11.87], [-10.76, 3.04, 14.04], [0.0, 1.52, 14.04], [0.0, 0.0, 16.19], [-10.76, 4.56, 16.19], [-10.76, 3.04, 18.34], [0.0, 1.52, 18.34], [-0.0, 0.01, 20.49], [-10.75, 4.58, 20.48], [-10.73, 3.0, 22.57], [-0.0, 1.56, 22.64], [-12.8, 0.06, 24.8], [-10.75, 4.47, 24.73], [-3.7, 0.94, 35.79], [-0.47, 3.99, 35.79], [-1.98, 3.98, 33.11], [-2.19, 0.93, 33.11], [-3.71, 0.97, 30.18], [-0.49, 4.02, 30.43], [-2.09, 3.95, 27.55], [-2.11, 0.95, 27.6], [-6.93, 0.94, 35.79], [-3.7, 3.99, 35.79], [-5.21, 3.98, 33.11], [-5.42, 0.93, 33.11], [-6.86, 0.9, 30.02], [-3.71, 4.01, 30.43], [-5.27, 3.97, 27.66], [-5.24, 0.99, 27.31], [-10.15, 0.94, 35.79], [-6.92, 3.99, 35.79], [-8.44, 3.98, 33.11], [-8.64, 0.93, 33.11], [-10.08, 0.9, 30.03], [-6.94, 3.94, 30.31], [-8.53, 4.0, 27.71], [-8.57, 1.03, 27.31], [-0.47, 0.94, 35.79], [-10.15, 3.99, 35.79], [-11.66, 3.98, 33.11], [-11.87, 0.93, 33.11], [-0.34, 0.97, 30.12], [-10.17, 3.95, 30.31], [-11.81, 3.97, 27.62], [-11.88, 0.99, 27.3]], "relaxed_positions_A": [[-8.61, 5.62, 8.13], [-6.46, 4.4, 7.41], [-6.46, 3.06, 9.67], [-8.61, 1.53, 9.77], [-8.61, 6.07, 11.92], [-6.45, 4.55, 11.87], [-6.45, 3.04, 14.04], [-8.61, 1.52, 14.04], [-8.61, 0.0, 16.19], [-6.45, 4.56, 16.19], [-6.45, 3.04, 18.34], [-8.61, 1.52, 18.34], [-8.61, 6.09, 20.5], [-6.46, 4.58, 20.47], [-6.48, 3.04, 22.59], [-8.61, 1.49, 22.67], [-8.62, 6.04, 24.83], [-6.48, 4.47, 24.78], [-4.31, 5.62, 8.13], [-2.15, 4.4, 7.41], [-2.15, 3.06, 9.67], [-4.31, 1.53, 9.77], [-4.3, 6.07, 11.92], [-2.15, 4.55, 11.87], [-2.15, 3.04, 14.04], [-4.3, 1.52, 14.04], [-4.3, 0.0, 16.19], [-2.15, 4.56, 16.19], [-2.15, 3.04, 18.34], [-4.3, 1.52, 18.34], [-4.31, 0.02, 20.51], [-2.16, 4.58, 20.47], [-2.16, 3.04, 22.59], [-4.32, 1.55, 22.67], [-4.42, 0.04, 24.83], [-2.16, 4.7, 24.63], [-0.01, 5.62, 8.13], [-10.76, 4.4, 7.41], [-10.76, 3.06, 9.67], [-0.0, 1.53, 9.77], [-12.91, 6.07, 11.92], [-10.76, 4.55, 11.87], [-10.76, 3.04, 14.04], [0.0, 1.52, 14.04], [0.0, 0.0, 16.19], [-10.76, 4.56, 16.19], [-10.76, 3.04, 18.34], [0.0, 1.52, 18.34], [-0.01, 0.01, 20.5], [-10.76, 4.58, 20.47], [-10.74, 3.01, 22.56], [-0.0, 1.55, 22.64], [-12.82, 0.06, 24.81], [-10.77, 4.48, 24.72], [-3.67, 0.95, 35.78], [-0.44, 3.99, 35.78], [-1.96, 3.99, 33.1], [-2.16, 0.94, 33.1], [-3.69, 0.97, 30.17], [-0.45, 4.02, 30.43], [-2.05, 3.96, 27.48], [-2.13, 0.94, 27.54], [-6.9, 0.95, 35.78], [-3.67, 3.99, 35.78], [-5.18, 3.99, 33.1], [-5.39, 0.94, 33.1], [-6.87, 0.92, 30.29], [-3.66, 4.01, 30.44], [-5.19, 3.97, 27.69], [-5.29, 0.97, 27.42], [-10.13, 0.95, 35.78], [-6.9, 3.99, 35.78], [-8.41, 3.99, 33.1], [-8.62, 0.94, 33.1], [-10.05, 0.93, 30.2], [-6.88, 3.97, 30.35], [-8.53, 3.98, 27.77], [-8.62, 0.98, 27.39], [-0.45, 0.95, 35.78], [-10.13, 3.99, 35.78], [-11.64, 3.99, 33.1], [-11.84, 0.94, 33.1], [-0.35, 0.97, 30.11], [-10.14, 3.97, 30.37], [-11.81, 3.97, 27.62], [-11.89, 0.98, 27.34]], "largest_force_eV_per_A": 0.029}, "notes_on_the_results": {"warnings": ["In the joined cell, through much of the slab of Sn, some distances between neighbours have changed by about 0.4 Å beyond any strain, so it may no longer have the structure that is named."]}, "run_times": ["structure search with the learned potential PET-MAD and D3 (86 atoms): 130 s on 16 vCPUs (AMD EPYC).", "r²SCAN+rVV10 potentials and edges of a bulk crystal in our DFT code (2 atoms): 4 s on 16 vCPUs (AMD EPYC).", "HSE06 band edges of a bulk crystal in our DFT code (2 atoms): 26 s on 16 vCPUs (Intel Xeon).", "r²SCAN+rVV10 relaxation of a slab in our DFT code, 3 runs (32 to 86 atoms): 62 to 455 s each on 16 vCPUs (Intel Xeon).", "r²SCAN+rVV10 single point of a slab in our DFT code, 3 runs (32 to 86 atoms): 85 to 517 s each on 16 vCPUs (AMD EPYC, Intel Xeon)."]}